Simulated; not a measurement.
{"formula": "Mn4GaGe3", "space_group": "R3", "property": "orbital make-up of the electronic states", "method": {"name": "r²SCAN, with Löwdin's projections of the states", "program": "our DFT code", "known_error": "In our tests on 61 crystals, our DFT code and VASP agreed within 0.05 eV on a centre and 1 point on a share nine times in ten, but another choice of orbitals often changes a share by 10 to 60% of itself, and typically moves a centre by 0.1 eV, or by 0.3 for an early metal's d and 0.7 for a metal's p."}, "notes": ["Our DFT code projects the states on free atoms' orbitals, made orthogonal by Löwdin's method, and our own script averages over energy, so counts and shares are approximate.", "A shell's centre is the mean energy of the middle 80% of its filled states, over all its element's atoms, and its marks are the means around their 10% and 90% points. Its count includes its share of the bonds, so a formally empty shell has one too.", "Energies are from the Fermi level, and states are counted down to −12 eV, or −17 for Ga 4s, Ga 4p, Ge 4s and Ge 4p. A shell may have gaps between its marks, so its centre is a mean and needn't be a level. Weight in a distant band can pull a mark far out, and the centre too.", "Densities of states are of both spins, and are converged to about 5%, except beside narrow peaks and in dips. Those at the Fermi level are averaged over about 0.1 eV, so beside a steep edge they take in its tail.", "The rest of the states lies in shells that aren't named, such as most elements' outer s, or in no orbital, as between the atoms. Most metals' empty p shells aren't projected on, so their neighbours' counts and shares take in part of that weight.", "The remaining notes are on the crystal's structure and ground state.", "r²SCAN can give a metal moments that are too large, or that the real one lacks, and can choose the wrong order.", "r²SCAN's large moments on Mn made several metals' volumes over 5% too large in our tests."], "caution": "The crystal's structure or ground state is in some doubt; see the notes after the results.", "structure": {"cell": {"a": 6.872, "c": 8.487}, "sites": [["Mn", "3a", 0, 0, 0], ["Mn", "9b", 0.0182, 0.2605, 0.4737], ["Ga", "3a", 0, 0, 0.6994], ["Ge", "9b", 0.0978, 0.7081, 0.9062]], "relaxed_in": "r²SCAN", "starting_structure": "a guess, made by putting other elements into another crystal's structure, and relaxing or resizing it with learned potentials"}, "values": {"filled_shells": {"Mn 3d": {"electrons_per_atom": 5.8, "centre_eV": -2.69, "lower_mark_eV": -4.6, "upper_mark_eV": -0.8}, "Ga 4s": {"electrons_per_atom": 1.3, "centre_eV": -6.72, "lower_mark_eV": -10.4, "upper_mark_eV": -1.9}, "Ga 4p": {"electrons_per_atom": 2.4, "centre_eV": -4.04, "lower_mark_eV": -9.9, "upper_mark_eV": -0.8}, "Ge 4s": {"electrons_per_atom": 1.5, "centre_eV": -8.95, "lower_mark_eV": -11.6, "upper_mark_eV": -3.1}, "Ge 4p": {"electrons_per_atom": 3.0, "centre_eV": -3.96, "lower_mark_eV": -8.1, "upper_mark_eV": -1.0}}, "states_at_the_fermi_level_per_eV_per_atom": 0.56, "mean_states_per_eV_per_atom_in_ranges_from_the_fermi_level": {"−1.5 to 0 eV": 0.59, "−0.3 to 0 eV": 0.54, "0 to 0.3 eV": 0.54, "0 to 1.5 eV": 0.61}, "shares_at_the_fermi_level_percent": {"Mn 3d": 67, "Ge 4p": 17, "Ga 4p": 6, "Ge 4s": 3, "Ga 4s": 1, "the rest": 6}, "states_at_the_fermi_level_per_eV_per_atom_of_its_element": {"Mn 3d": 0.74, "Ga 4s": 0.051, "Ga 4p": 0.27, "Ge 4s": 0.039, "Ge 4p": 0.25}}, "ground_state": {"method": "r²SCAN", "program": "our DFT code", "energy_above_hull_meV_per_atom": 90, "magnetic_order": "antiferromagnetic"}, "notes_on_the_results": {"notes": ["Within 1.5 eV of the Fermi level the density of states, per eV and atom and averaged over about 0.1 eV, is highest (0.78) at +1.40 eV. Within 1.5 eV of the Fermi level it is lowest (0.44) at +0.30 eV.", "The remaining notes are on the crystal's structure and ground state.", "In its magnetic order, a distortion strains the crystal by up to 1.5% and shifts atoms by up to 0.05 Å, which is averaged out in the structure that is given."]}, "run_times": {"this_property": ["Our DFT code, r²SCAN single point with density of states (16 atoms, 175 k-points, 1,400-point k-mesh for the density of states, spin-polarised): 5.6 min on 16 vCPUs (AMD EPYC)."]}}